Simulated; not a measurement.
{"subject": "Segregation of Zr to the Σ3 (112)[1-10] symmetric tilt boundary of W (bcc)", "series": ["Guests at the Σ3 (112)[1-10] symmetric tilt boundary of W (bcc), in which the guest changes", "Zr at the grain boundaries of W (bcc), in which the boundary changes", "Zr at the Σ3 (112)[1-10] symmetric tilt boundary of bcc metals, in which the host changes"], "method": "Plane-wave PAW r²SCAN, at a cutoff of 330 eV, with no spin–orbit coupling, zero-point energy or entropy. The periodic cell has 120 sites and one guest for every 0.74 nm² of the boundary, 9.0 Å from its images. Its size is fixed, and its second boundary, whose atoms are held, is 13.0 Å away. The learned potential PET-MAD proposed forms at the boundary from 18 starts. r²SCAN relaxed 3 of those forms, mostly the likeliest to be lowest. The perfect crystal, in a cell of 128 sites, was searched likewise. The starts had the guest both on sites and in holes, and an atom that it replaces goes to the perfect crystal. A guest beside a vacancy wasn't tried, and a large one may lie lower there. Relaxations ran to 0.015 eV/Å, looser than the program's default, on 6 k-points with a Gaussian smearing of 0.25 eV. Each energy is a single point on 30 k-points, at a smearing of 0.15 eV, with a search for lower electronic states, extrapolated to no smearing. In those the program solves a few k-points and interpolates to the rest, which isn't its default, and the search's trials take a coarser mesh. The other cells' meshes are about as dense. The other methods are such single points on r²SCAN's lowest structures, scaled to their own volume of W: PBEsol (330 eV, lengths × 0.9952) and RPBE (330 eV, lengths × 1.0091). Neighbours are an element's atoms up to 1.25 times as far as its nearest. A segregation energy is a form's energy less that of the guest's lowest form in the perfect crystal, so a negative one means that the boundary binds it. Whether the guest would dissolve or precipitate isn't tested.", "known_errors": "In our tests on 14 cases in metals, twice the area moved the lowest segregation energy by 0.04 eV on average (6% of the mean size, and at most 0.20 eV), and the change in the work of separation by 0.05 eV on average (5% of the mean size, and at most 0.39 eV). Harder searches on other potentials found a form over 0.05 eV lower, in the bulk or at the boundary, in none of 40 random cases, and on the faces in 1 of 40.", "lab_check": "This sort missed its lab check, of segregation energies in metals. Differences between guests' enthalpies in one metal were off by 0.43 eV, or 139% of their measured size. The median of three of our higher-energy boundaries stood for a polycrystal. Ours is the lowest site's energy at 0 K, while a measurement is made hot, and averages over many sites.", "clean_boundary": {"method": "r²SCAN", "crystal": "bcc", "sigma": 3, "disorientation_deg": 60.0, "energy_J_m2": 0.831, "excess_volume_A": 0.09, "work_of_separation_J_m2": 6.65, "roomiest_hole_radius_A": 1.97, "roomiest_hole_radius_in_the_bulk_A": 1.77, "repeat_in_coincidence_cells": 1, "found_by": "A search of 3,727 trials on interatomic potentials, ranked by the learned PET-MAD, varied the grains' slide, the boundary's number of atoms and its repeat, at the crystal's composition. r²SCAN relaxed the lowest candidates, and this is the lowest of those that ended soundly, or the simplest that ties with it."}, "in_the_perfect_crystal": [{"form": "in place of W", "r²SCAN": {"site_without_the_guest": {"neighbours": "14 W at a mean 2.92 Å", "Voronoi_volume_A3": 15.9}, "guest_to_neighbours_A": {"W": [2.79, 2.79, 2.79, 2.79, 2.79, 2.79, 2.79, 2.79, 3.18, 3.18, 3.18, 3.18, 3.18, 3.18]}, "guest_Voronoi_volume_A3": 16.5, "largest_move_of_the_host_A": 0.04, "guest_Bader_charge_e": 1.29, "guest_Hirshfeld_moment_muB": 0.0}, "PBEsol": {"guest_Hirshfeld_moment_muB": 0.0}, "RPBE": {"guest_Hirshfeld_moment_muB": 0.0}}], "at_the_boundary": [{"form": "in place of W, on the plane (the roomiest site)", "such_places_per_nm2": 8.13, "r²SCAN": {"site_without_the_guest": {"neighbours": "14 W at a mean 2.96 Å", "Voronoi_volume_A3": 16.5}, "guest_to_neighbours_A": {"W": [2.8, 2.82, 2.82, 2.83, 2.84, 2.84, 2.84, 2.85, 3.19, 3.19, 3.19, 3.19, 3.24, 3.24]}, "guest_Voronoi_volume_A3": 17.3, "largest_move_of_the_host_A": 0.08, "guest_Bader_charge_e": 1.34, "guest_Hirshfeld_moment_muB": 0.0, "segregation_energy_eV": -0.07}, "PBEsol": {"guest_Hirshfeld_moment_muB": 0.0}, "RPBE": {"guest_Hirshfeld_moment_muB": 0.0}}, {"form": "in place of W, 1.4 Å from the plane", "such_places_per_nm2": 16.26, "r²SCAN": {"site_without_the_guest": {"neighbours": "13 W at a mean 2.91 Å", "Voronoi_volume_A3": 16.2}, "guest_to_neighbours_A": {"W": [2.77, 2.78, 2.79, 2.79, 2.82, 2.83, 2.85, 2.85, 3.16, 3.16, 3.18, 3.21, 3.21]}, "guest_Voronoi_volume_A3": 17.1, "largest_move_of_the_host_A": 0.09, "guest_Bader_charge_e": 1.27, "guest_Hirshfeld_moment_muB": 0.0, "segregation_energy_eV": -0.02}}, {"form": "in place of W, 2.6 Å from the plane (the tightest site)", "such_places_per_nm2": 16.26, "r²SCAN": {"site_without_the_guest": {"neighbours": "14 W at a mean 2.93 Å", "Voronoi_volume_A3": 15.9}, "guest_to_neighbours_A": {"W": [2.77, 2.78, 2.78, 2.79, 2.79, 2.8, 2.8, 2.83, 3.17, 3.18, 3.18, 3.18, 3.2, 3.21]}, "guest_Voronoi_volume_A3": 16.6, "largest_move_of_the_host_A": 0.06, "guest_Bader_charge_e": 1.29, "guest_Hirshfeld_moment_muB": 0.0, "segregation_energy_eV": 0.12}}], "lowest_form": {"segregation_energy_eV": {"r²SCAN": -0.07, "PBEsol": -0.02, "RPBE": -0.04}, "agreement": "In r²SCAN the boundary binds the guest. In PBEsol and RPBE the value is within 0.05 eV of zero. They span 0.05 eV, or 71% of the largest."}, "cohesion": {"method": "The cell is parted at the weakest cut that was found for the clean boundary (others may be as weak) by 13 Å of vacuum, with a dipole correction, and relaxed. The change in the work of separation is the guest's energy on the faces less that in its lowest form at the boundary (Rice and Wang's measure), so a positive one strengthens it and a negative one embrittles it. This is ideal brittle parting, with no plasticity, and it matters only as far as the guest gathers there. r²SCAN relaxed 3 of the potential's forms on the faces.", "lab_check": "This sort passed its lab check, of the sign of a guest's effect on cohesion in metals. Most of those measurements are loose, and the size of the change is unchecked.", "with_the_guest_in_its_lowest_form_on_or_just_under_either_face": {"form": "in place of W, 0.3 Å beyond the outermost plane of a face", "r²SCAN": {"site_without_the_guest": {"neighbours": "8 W at a mean 2.82 Å"}, "guest_off_that_site_A": 0.35, "guest_to_neighbours_A": {"W": [2.83, 2.87, 2.87, 2.89, 2.89, 3.17, 3.17, 3.35]}, "largest_move_of_the_host_A": 0.11, "guest_Bader_charge_e": 1.09, "guest_Hirshfeld_moment_muB": 0.12, "change_in_work_function_eV": -0.36, "segregation_energy_eV": -1.55}, "PBEsol": {"guest_Hirshfeld_moment_muB": 0.0}, "RPBE": {"guest_Hirshfeld_moment_muB": 0.0}, "change_in_work_of_separation_eV_per_guest": {"r²SCAN": -1.47, "PBEsol": -1.4, "RPBE": -1.29}, "at_this_coverage": {"r²SCAN": {"J_m2": -0.32, "percent_of_the_clean_work": -4.8}}, "agreement": "The methods agree on the sign. In r²SCAN, PBEsol and RPBE it lowers the work of separation of the boundary. They span 0.18 eV, or 12% of the largest."}, "with_the_guest_left_where_that_cut_finds_it": "the same form"}, "structure": {"about": "The lowest form at the boundary, relaxed in r²SCAN, in Å, from the guest outwards. The boundary is normal to z.", "cell": [[8.963, 0.0, 0.0], [4.482, 8.233, 0.0], [0.0, 0.0, 26.052]], "atoms": "Zr 0.00 0.00 0.00; W 0.00 -2.80 0.00; W 0.00 -0.89 2.68; W 0.00 -0.89 -2.68; W 0.00 2.83 0.00; W 2.28 0.97 -1.39; W -2.28 0.97 -1.39; W 2.28 0.98 1.39; W -2.28 0.98 1.39; W 2.24 -1.79 1.38; W -2.24 -1.79 1.38; W -2.24 -1.80 -1.38; W 2.24 -1.80 -1.38; W 0.00 1.86 -2.65; W 0.00 1.87 2.65; W 4.48 0.02 0.00; W 0.00 -3.63 2.64; W 0.00 -3.64 -2.64; W 2.24 0.05 -3.94; W 2.24 0.05 3.94; W 2.24 3.70 -1.38; W -2.25 0.05 -3.94; W -2.24 3.70 -1.38; W -2.25 0.05 3.94; W 2.24 3.71 1.38; W -2.24 3.71 1.38; W -4.48 -2.72 0.00; W 4.48 2.77 0.00; W 2.24 -2.70 3.94; W -2.25 -2.70 3.94; W 2.24 -2.70 -3.94; W -2.25 -2.70 -3.94; W -4.48 -0.89 2.64; W -4.48 -0.89 -2.64; W 0.00 0.96 -5.23; W 0.00 0.97 5.23; W 2.24 2.80 -3.95; W -2.24 2.80 -3.95; W 2.24 2.80 3.95; W -2.24 2.80 3.95; W 0.00 -1.78 5.22; W 0.00 -1.78 -5.22; W 4.48 1.86 -2.64; W 4.48 1.87 2.64; W -4.48 -3.62 2.65; W -4.48 -3.63 -2.65; W 0.00 3.70 -5.23; W 0.00 3.71 5.23; W 2.24 -0.87 -6.52; W 2.24 -0.87 6.52; W 4.48 0.96 -5.23; W 4.48 0.96 5.23; W -2.24 -0.87 -6.52; W -2.24 -0.87 6.52; W -4.48 -1.79 -5.23; W -4.48 -1.78 5.23; W 2.24 1.87 -6.52; W 2.24 1.88 6.52; W -2.24 1.87 -6.52; W -2.24 1.88 6.52; W 2.24 -3.61 6.52; W 2.24 -3.61 -6.52; W -2.24 -3.61 6.52; W -2.24 -3.61 -6.52; W 4.48 3.70 -5.22; W 0.00 0.04 -7.81; W 0.00 0.04 7.82; W 4.48 3.71 5.23; W 0.00 -2.70 7.82; W 0.00 -2.70 -7.82; W 0.00 2.79 -7.82; W 0.00 2.79 7.82; W 4.48 0.04 -7.82; W 4.48 0.04 7.82; W -4.49 -2.70 -7.82; W -4.49 -2.70 7.82; W 2.24 0.95 -9.10; W 2.24 0.95 9.10; W -2.24 0.95 -9.10; W -2.25 0.95 9.10; W 4.48 2.78 -7.82; W 4.48 2.79 7.82; W 2.24 -1.79 -9.10; W 2.24 -1.79 9.10; W -2.25 -1.79 -9.10; W -2.25 -1.79 9.10; W 2.24 3.70 -9.10; W 2.24 3.70 9.10; W -2.25 3.70 -9.10; W -2.25 3.70 9.10; W 0.00 -0.86 -10.40; W -0.01 -0.86 10.40; W 0.00 1.88 -10.40; W -0.01 1.88 10.40; W 0.00 -3.61 -10.40; W -0.01 -3.61 10.40; W -4.49 -0.86 -10.40; W -4.49 -0.86 10.40; W 4.48 1.88 -10.40; W 4.48 1.88 10.40; W 2.24 0.05 -11.66; W 2.24 0.05 11.66; W -2.25 0.05 -11.66; W -2.25 0.05 11.66; W -4.49 -3.61 -10.40; W -4.49 -3.61 10.40; W 2.23 -2.70 -11.66; W 2.23 -2.70 11.66; W -2.25 -2.70 -11.66; W -2.25 -2.70 11.66; W 2.24 2.79 -11.66; W 2.24 2.79 11.66; W -2.25 2.79 -11.66; W -2.25 2.79 11.66; W -0.01 0.98 -13.03; W -0.01 -1.76 -13.03; W -0.01 3.73 -13.03; W 4.48 0.98 -13.03; W -4.49 -1.76 -13.03; W 4.48 3.73 -13.03"}, "run_times": ["relaxations with the learned potential PET-MAD, which propose the guest's sites, 3 runs (120 to 128 atoms): 59 to 153 s each on 16 vCPUs (AMD EPYC, Intel Xeon).", "r²SCAN relaxation, 14 runs (120 to 129 atoms): 111 to 1,716 s each on 8 vCPUs (AMD EPYC, AMD EPYC 9755, Intel Xeon 6975P-C).", "r²SCAN single point, with a search for lower electronic states, in the DFT code (128 atoms): 31 s on one H200.", "r²SCAN single point, with a search for lower electronic states, in the DFT code, 4 runs (120 to 128 atoms): 32 to 41 s each on one H100.", "PBEsol stresses of the perfect crystal, for its lattice, in the DFT code (1 atoms): 4 s on 16 vCPUs (AMD EPYC).", "PBEsol single point, with a search for lower electronic states, in the DFT code, 2 runs (120 to 128 atoms): 163 to 209 s each on 16 vCPUs (AMD EPYC, AMD EPYC 9755).", "PBEsol single point, with a search for lower electronic states, in the DFT code, 2 runs (120 to 128 atoms): 14 to 28 s each on one H200.", "RPBE stresses of the perfect crystal, for its lattice, in the DFT code (1 atoms): 5 s on 16 vCPUs (AMD EPYC).", "RPBE single point, with a search for lower electronic states, in the DFT code, 2 runs (120 to 128 atoms): 171 to 234 s each on 16 vCPUs (AMD EPYC, AMD EPYC 9755).", "RPBE single point, with a search for lower electronic states, in the DFT code, 2 runs (120 to 128 atoms): 12 to 31 s each on one H200.", "r²SCAN single point, with a search for lower electronic states, in the DFT code, 4 runs (120 atoms): 423 to 5,960 s each on 16 vCPUs (AMD EPYC, AMD EPYC 9755, Intel Xeon).", "PBEsol single point, with a search for lower electronic states, in the DFT code, 2 runs (120 atoms): 23 to 29 s each on one H100.", "RPBE single point, with a search for lower electronic states, in the DFT code, 2 runs (120 atoms): 21 to 40 s each on one H100."]}